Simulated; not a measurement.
{"formula": "W6AlSi", "space_group": "Pm-3", "property": "plasma frequency and Fermi velocity", "method": {"name": "r²SCAN", "program": "The DFT code and BoltzTraP2 26.3.1", "known_error": "In our tests on 28 metals, its plasma frequencies missed the measured ones by 13% in the median and were mostly too high, most of all in the magnets Fe and FeSn, at 1.7 and 2.6 times the measured."}, "notes": ["BoltzTraP2 interpolated the bands from 119 irreducible k-points. The sums over the Fermi surface are at 300 K, without spin–orbit coupling. The plasma frequency is Drude's, unscreened. All electrons are taken to have one mean free path λ, which isn't calculated. Correlations that make electrons heavier are left out."], "structure": {"cell": {"a": 4.942}, "sites": [["W", "6f", 0.2507, 0, 0.5], ["Al", "1a", 0, 0, 0], ["Si", "1b", 0.5, 0.5, 0.5]], "relaxed_in": "r²SCAN", "starting_structure": "a guess, made by putting other elements into another crystal's structure, and relaxing or resizing it with learned potentials"}, "values": {"plasma_frequency_eV": 5.33, "rms_fermi_velocity_1e5_m_per_s": 6.03, "resistivity_times_mean_free_path_1e-16_ohm_m2": 11.0}, "ground_state": {"method": "r²SCAN", "program": "dft", "energy_above_hull_meV_per_atom": 22, "magnetic_order": "none"}, "notes_on_the_results": {"notes": ["On their own k-mesh, these sums have 0.45 states per eV and atom at the Fermi level."]}, "run_times": {"this_property": ["r²SCAN single point with band energies, 2 runs (8 atoms, 432 k-points): 8 s (bands at 48 k-points) and 11 s (bands at 119 k-points) on 4 vCPUs (AMD EPYC).", "r²SCAN single point with band energies (8 atoms, 432 k-points, bands at 320 k-points): 12 s on 16 vCPUs (AMD EPYC).", "BoltzTraP2, band interpolation and Boltzmann transport, 2 runs (8 atoms, 6 bands): 8 s (48 irreducible k-points) and 11 s (119 irreducible k-points) on 4 vCPUs (Intel Xeon).", "Together these used 5.7 vCPU-minutes."]}}